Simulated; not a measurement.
{"formula": "Cs2SnW3O12", "space_group": "C2", "property": "band gap", "method": {"name": "HSE06, without phonons or spin–orbit coupling, but for the values that name the coupling", "program": "dft"}, "notes": ["HSE06's band edges were sought on its k-mesh, at points where the ground state's bands lie at or near their edges, and where its own levels pointed to a narrower gap. So a place that symmetry doesn't fix is usually taken from those bands, and is only rough.", "The change that spin–orbit coupling makes to the gap is from HSE06 made self-consistent with it.", "Coordinates of k are in the reciprocal axes of the conventional cell."], "values": {"band_gap_eV": 4.41, "gap_type": "indirect", "valence_top_at": "near k = (0.82, 0.29, −0.21)", "conduction_bottom_at": "zone-boundary point k = (1, 0, 0)", "least_direct_gap_eV": 4.46, "least_direct_gap_at": "zone-boundary point k = (1, 0, 0)", "band_gap_with_spin_orbit_eV": 4.34, "least_direct_gap_with_spin_orbit_eV": 4.37}, "structure": {"cell": {"a": 12.555, "b": 7.444, "c": 7.297, "beta": 124.13}, "sites": [["Cs", "4c", 0.1284, 0, 0.3763], ["Sn", "2a", 0, 0.5286, 0], ["W", "2b", 0, 0.4844, 0.5], ["W", "4c", 0.2472, 0.7406, 0.9793], ["O", "4c", 0.0649, 0.5272, 0.3275], ["O", "4c", 0.1227, 0.3275, 0.6896], ["O", "4c", 0.1278, 0.6959, 0.6902], ["O", "4c", 0.1299, 0.3316, 0.0629], ["O", "4c", 0.1326, 0.7226, 0.0663], ["O", "4c", 0.1896, 0.0164, 0.9412]], "relaxed_in": "r²SCAN", "starting_structure": "a guess, made by putting other elements into another crystal's structure, and relaxing or resizing it with learned potentials"}, "ground_state": {"method": "r²SCAN", "program": "dft", "energy_above_hull_meV_per_atom": 0, "band_gap_eV": 3.39, "band_gap_with_spin_orbit_eV": 3.32, "magnetic_order": "none"}, "notes_on_the_results": {"on_the_method": {"known_error": "In our tests on 35 oxides of early transition metals to which it gave over 4 eV, HSE06's gap was always wider than the measured one, mostly an edge of absorption, by 1.0 eV on average."}}, "run_times": {"this_property": ["HSE06 single point with band energies, 2 runs (18 atoms): 21 s (16 k-points, bands at 2 k-points) and 31 s (3×3×3 k-mesh, bands at 8 k-points) on 16 vCPUs.", "HSE06+SOC single point with band energies (18 atoms, 16 k-points, bands at 2 k-points): 2.1 min on 16 vCPUs (AMD EPYC).", "Together these used 48 vCPU-minutes."]}}